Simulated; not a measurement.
{"material": "Cmce BaSiN₂(010) on Pmc2₁ AlGaN₂(100) [wurtzite (11-20)]", "family": "junctions of semiconductors and insulators", "design": {"substrate": "AlGaN2", "film": "BaSiN2", "fit": 1}, "method": "One abrupt interface between two stoichiometric slabs in vacuum, at 0 K, with the film strained to the substrate. Indices are on the axes of each space group's standard setting. Each crystal was relaxed beforehand in r²SCAN+rVV10 in VASP. The learned potential PET-MAD ranked its faces and endings, and with D3 chose the arrangement, and but for magnetic metals and some other magnets set the film's thinning and inner displacements and each slab's far face, which DFT holds as they are. r²SCAN+rVV10 in our DFT code (PAW, 480 eV, dipole correction) relaxed up to 6 Å on each side of the interface, and the same atoms of each slab alone, for up to three pairs of endings. The values are those of the pair with the highest work of separation less the cost of its two cuts, which is the potential's less what the bare slabs gain in DFT. Band edges are those of the unstrained bulk crystals in HSE06, plus any spin–orbit shift from r²SCAN in VASP, lined up by the atoms' potentials in each slab's middle, and followed to the interface along any field there.", "check_against_measurements": {"summary": "The valence offsets were compared with published measurements on 103 pairs, whatever face was measured, and the conduction offsets on 40, many of them derived from measured gaps. They were 0.91 and 0.93 eV off (root mean square). Half of the valence offsets were within 0.38 eV, but 19 missed by over 1 eV, and the worst by 3.9 eV. Sorted afterwards, those with a face that is said to be made neutral by a partly filled plane, or with a warning of a field, did no better than predicting no change, and those with a gap of over 6 eV were about 1.2 eV off. The work and the dipole are unchecked. About a fifth of the library was added after this comparison: most of its magnets, ordered alloys and semimetals, every crystal of over 24 atoms, and those with Pr, Nd or a noble gas.", "properties": {"valence offset": {"bar": "missed, with a mean error in a change of 0.92 eV, against a bar of 0.35 and 1.76 for predicting no change", "least_change_taken_as_resolved": "0.95 eV"}, "conduction offset": {"bar": "missed, with a mean error in a change of 0.70 eV, against a bar of 0.35 and 1.42 for predicting no change", "least_change_taken_as_resolved": "0.95 eV"}}}, "known_limit": "Our DFT code often warns that a k-mesh, which is shifted off Γ, lacks the crystal's symmetry. For 107 bulk crystals with that warning, the HSE06 gaps were within 0.1 eV of VASP's. Its effect on the slabs is untested.", "warnings": ["Under this face, AlGaN₂'s ordered cell has planes with unlike shares of Ga and Al, where a random alloy's are alike. So its bare levels and the values belong to this ordering and ending, and needn't be the alloy's.", "AlGaN₂ is a small ordered cell, which stands for a crystal whose mixed atoms are usually disordered. Its gap and band edges may differ from a random one's by a few tenths of an eV.", "Nothing tests how far the two crystals would react in time, or whether this interface could be grown. Other faces, endings or oxygen contents can give very different values."], "caution": "Some of these results are doubtful; see the notes after them.", "substrate": {"formula": "AlGaN2", "space_group": "Pmc2_1", "lattice_lengths_A": [3.141, 5.435, 5.088], "face": "(100)", "cells_in_the_ending": 1, "outer_planes_before_relaxing": "Ga₂N₂, Al₂N₂ at 1.6 Å", "on_the_relaxed_bare_face": "each element's outermost atom lies at a depth of 0.0 Å for N, 0.2 Å for Ga and 1.5 Å for Al", "hse06_gap_eV": 4.39, "r2scan_rvv10_gap_without_spin_orbit_coupling_eV": 3.55, "spin_orbit_coupling_included": true, "bare_ionisation_energy_eV": 6.97, "bare_electron_affinity_eV": 2.58}, "film": {"formula": "BaSiN2", "space_group": "Cmce", "lattice_lengths_A": [5.599, 11.371, 7.574], "face": "(010)", "cells_in_the_ending": 1, "outer_planes_before_relaxing": "Ba₂, N₄ at 0.7 Å, Si₂ at 1.3 Å, Si₂ at 2.4 Å", "on_the_relaxed_bare_face": "each element's outermost atom lies at a depth of 0.0 Å for Ba, 0.7 Å for N and 1.3 Å for Si", "note": "The lattice lengths are the unstrained crystal's, and the bare levels the strained film's.", "hse06_gap_eV": 4.14, "r2scan_rvv10_gap_without_spin_orbit_coupling_eV": 3.4, "spin_orbit_coupling_included": true, "bare_ionisation_energy_eV": 2.01, "bare_electron_affinity_eV": -2.13}, "fit": "2 cells of BaSiN₂(010) on 3 of AlGaN₂(100), with [100] along [010], in 83.0 Å² and 272 atoms; the film is strained by +0.8% and −2.9% in the plane and +1.0% along its normal", "values": {"valence_offset_eV": 2.07, "conduction_offset_eV": 1.82, "work_of_separation_J_per_m2": 0.62, "shortest_distance_across_A": 2.24, "interface_dipole_eV": -2.9, "alignment": "staggered (type II), with the lower conduction edge in AlGaN₂ and the higher valence edge in BaSiN₂"}, "standard_errors": {}, "definitions": {"valence_offset_eV": "The film's valence edge less the substrate's.", "conduction_offset_eV": "The film's conduction edge less the substrate's.", "work_of_separation_J_per_m2": "The energy to part the interface into two relaxed slabs, with the film still strained.", "shortest_distance_across_A": "The shortest distance between an atom of the substrate and one of the film.", "interface_dipole_eV": "How far joining raises the film's levels against the substrate's, from where a common vacuum level puts them."}, "search": ["the learned potential PET-MAD, with D3's dispersion, relaxed 32 placings of 2 pairs of endings, and has a work of separation of 0.72 J/m² for this one", "AlGaN₂ ends, before relaxing and in one cell of its face, in Ga₂N₂, Al₂N₂ at 1.6 Å", "BaSiN₂ ends, before relaxing and in one cell of its face, in Ba₂, N₄ at 0.7 Å, Si₂ at 1.3 Å, Si₂ at 2.4 Å", "AlGaN₂'s indices are on its ordered cell's axes, and its (100) is the (11-20) face of its parent wurtzite"], "other_endings": ["in the same DFT with AlGaN₂ ending in Al₂N₂, Ga₂N₂ at 1.6 Å, which ranks 0.02 J/m² behind: valence offset +1.62 eV, conduction offset +1.37 eV, dipole −3.06 eV and work of separation 0.59 J/m², with a bare ionisation energy of 6.69 eV for AlGaN₂ and N–Al nearest across (its joined cell's furthest atom, of Al, moved 0.50 Å; less sure, for states deep in a bare slab's gap)"], "bonding": "shortest distance across 2.24 Å (N–Ga, the film's atom first); contacts within 1.17 times their covalent radii and 0.7 Å of both atoms' shortest: N–Ga 2.4 per nm² at 2.24 Å, Ba–N 7.2 per nm² at 2.76–3.13 Å, Ba–Ga 4.8 per nm² at 3.00–3.25 Å", "structure": {"cell_A": [[0.0, 5.435, 0.0], [-15.263, 0.0, 0.0], [0.0, 0.0, 56.0]], "symbols": "Al Al N N Ga Ga N N Al Al N N Ga Ga N N Al Al N N Ga Ga N N Al Al N N Ga Ga N N Al Al N N Ga Ga N N Al Al N N Ga Ga N N Al Al N N Ga Ga N N Al Al N N Ga Ga N N Al Al N N Ga Ga N N Al Al N N Ga Ga N N Al Al N N Ga Ga N N Al Al N N Ga Ga N N Al Al N N Ga Ga N N Al Al N N Ga Ga N N Al Al N N Ga Ga N N Al Al N N Ga Ga N N Al Al N N Ga Ga N N Al Al N N Ga Ga N N Ba Ba N N N N Si Si Si Si N N N N Ba Ba Ba Ba N N N N Si Si Si Si N N N N Ba Ba Ba Ba N N N N Si Si Si Si N N N N Ba Ba Ba Ba N N N N Si Si Si Si N N N N Ba Ba Ba Ba N N N N Si Si Si Si N N N N Ba Ba Ba Ba N N N N Si Si Si Si N N N N Ba Ba Ba Ba N N N N Si Si Si Si N N N N Ba Ba Ba Ba N N N N Si Si Si Si N N N N Ba Ba", "substrate_atoms": 144, "positions_from_the_learned_potential_A": [[-7.73, 3.44, 7.63], [-5.18, 1.99, 7.63], [-9.49, 3.59, 7.42], [-6.94, 1.84, 7.42], [-5.08, 4.53, 8.94], [-7.62, 0.9, 8.94], [-7.04, 4.5, 8.99], [-9.58, 0.94, 8.99], [-7.63, 3.61, 10.58], [-5.09, 1.82, 10.58], [-9.53, 3.59, 10.55], [-6.98, 1.84, 10.55], [-5.08, 4.52, 12.13], [-7.63, 0.91, 12.13], [-7.04, 4.49, 12.13], [-9.59, 0.94, 12.13], [-7.63, 3.62, 13.7], [-5.09, 1.82, 13.7], [-9.52, 3.58, 13.7], [-6.98, 1.85, 13.7], [-5.09, 4.52, 15.27], [-7.63, 0.92, 15.27], [-7.05, 4.49, 15.27], [-9.6, 0.94, 15.27], [-7.63, 3.62, 16.84], [-5.09, 1.82, 16.84], [-9.52, 3.58, 16.84], [-6.98, 1.85, 16.84], [-5.09, 4.52, 18.41], [-7.63, 0.92, 18.41], [-7.05, 4.49, 18.41], [-9.6, 0.94, 18.41], [-7.64, 3.63, 19.97], [-5.09, 1.83, 19.96], [-9.53, 3.58, 19.99], [-6.97, 1.86, 19.98], [-5.1, 4.56, 21.5], [-7.65, 0.92, 21.48], [-7.06, 4.5, 21.57], [-9.61, 0.95, 21.57], [-7.65, 3.62, 23.14], [-5.09, 1.9, 23.13], [-9.53, 3.57, 23.16], [-6.97, 1.89, 23.1], [-5.24, 4.81, 24.43], [-7.8, 0.77, 24.34], [-7.04, 4.53, 24.69], [-9.59, 0.92, 24.69], [-2.64, 3.44, 7.63], [-0.09, 1.99, 7.63], [-4.4, 3.59, 7.42], [-1.85, 1.84, 7.42], [-15.25, 4.53, 8.94], [-2.53, 0.9, 8.94], [-1.95, 4.5, 8.99], [-4.49, 0.94, 8.99], [-2.54, 3.61, 10.58], [-15.26, 1.82, 10.58], [-4.44, 3.59, 10.55], [-1.89, 1.84, 10.55], [-15.26, 4.52, 12.13], [-2.54, 0.91, 12.13], [-1.96, 4.49, 12.13], [-4.5, 0.94, 12.13], [-2.54, 3.62, 13.7], [-0.0, 1.82, 13.7], [-4.43, 3.58, 13.7], [-1.89, 1.85, 13.7], [-0.0, 4.52, 15.27], [-2.55, 0.92, 15.27], [-1.96, 4.49, 15.27], [-4.51, 0.94, 15.27], [-2.54, 3.62, 16.84], [-0.0, 1.82, 16.84], [-4.43, 3.58, 16.84], [-1.89, 1.85, 16.84], [-0.0, 4.52, 18.41], [-2.55, 0.92, 18.41], [-1.96, 4.49, 18.41], [-4.51, 0.94, 18.41], [-2.55, 3.62, 19.97], [-0.01, 1.81, 19.97], [-4.44, 3.6, 20.0], [-1.89, 1.86, 19.99], [-0.02, 4.51, 21.48], [-2.55, 0.92, 21.52], [-1.97, 4.49, 21.57], [-4.51, 0.98, 21.57], [-2.57, 3.62, 23.15], [-0.02, 1.82, 23.14], [-4.45, 3.65, 23.15], [-1.9, 1.87, 23.16], [-0.17, 4.67, 24.33], [-2.7, 0.78, 24.48], [-1.96, 4.52, 24.68], [-4.51, 1.05, 24.7], [-12.81, 3.44, 7.63], [-10.27, 1.99, 7.63], [-14.57, 3.59, 7.42], [-12.03, 1.84, 7.42], [-10.17, 4.53, 8.94], [-12.71, 0.9, 8.94], [-12.12, 4.5, 8.99], [-14.67, 0.94, 8.99], [-12.72, 3.61, 10.58], [-10.17, 1.82, 10.58], [-14.61, 3.59, 10.55], [-12.07, 1.84, 10.55], [-10.17, 4.52, 12.13], [-12.72, 0.91, 12.13], [-12.13, 4.49, 12.13], [-14.68, 0.94, 12.13], [-12.72, 3.62, 13.7], [-10.18, 1.82, 13.7], [-14.61, 3.58, 13.7], [-12.06, 1.85, 13.7], [-10.18, 4.52, 15.27], [-12.72, 0.92, 15.27], [-12.14, 4.49, 15.27], [-14.68, 0.94, 15.27], [-12.72, 3.62, 16.84], [-10.18, 1.82, 16.84], [-14.61, 3.58, 16.84], [-12.06, 1.85, 16.84], [-10.18, 4.52, 18.41], [-12.72, 0.92, 18.41], [-12.14, 4.49, 18.41], [-14.68, 0.94, 18.41], [-12.72, 3.61, 19.96], [-10.18, 1.81, 19.97], [-14.61, 3.57, 19.98], [-12.07, 1.84, 20.0], [-10.18, 4.52, 21.52], [-12.74, 0.88, 21.51], [-12.14, 4.45, 21.57], [-14.7, 0.93, 21.57], [-12.72, 3.54, 23.13], [-10.2, 1.81, 23.15], [-14.6, 3.55, 23.1], [-12.08, 1.79, 23.16], [-10.33, 4.66, 24.48], [-12.88, 0.63, 24.44], [-12.14, 4.39, 24.7], [-14.68, 0.9, 24.69], [-11.91, 0.02, 48.57], [-8.76, 2.74, 48.58], [-9.1, 0.02, 47.79], [-11.58, 2.74, 47.79], [-6.53, 4.1, 47.75], [-6.52, 1.38, 47.76], [-7.41, 0.03, 47.23], [-5.64, 2.74, 47.23], [-9.52, 0.02, 46.06], [-11.16, 2.74, 46.06], [-10.35, 1.38, 45.45], [-10.34, 4.1, 45.46], [-7.83, 0.03, 45.51], [-5.22, 2.74, 45.51], [-5.14, 0.02, 44.74], [-7.9, 2.74, 44.75], [-11.74, 2.73, 42.81], [-8.95, 0.03, 42.81], [-9.06, 2.74, 42.05], [-11.63, 0.02, 42.05], [-6.53, 1.38, 42.06], [-6.53, 4.1, 42.07], [-7.37, 2.74, 41.48], [-5.69, 0.02, 41.48], [-9.5, 2.74, 40.34], [-11.19, 0.02, 40.34], [-10.34, 4.1, 39.76], [-10.35, 1.38, 39.76], [-7.82, 2.74, 39.77], [-5.24, 0.02, 39.77], [-5.13, 2.75, 39.01], [-7.92, 0.01, 39.01], [-11.74, 0.01, 37.07], [-8.95, 2.75, 37.07], [-9.06, 0.02, 36.31], [-11.63, 2.74, 36.31], [-6.53, 4.1, 36.32], [-6.53, 1.38, 36.32], [-7.37, 0.02, 35.74], [-5.69, 2.74, 35.74], [-9.5, 0.02, 34.6], [-11.19, 2.74, 34.59], [-10.34, 1.38, 34.01], [-10.35, 4.1, 34.02], [-7.82, 0.02, 34.03], [-5.24, 2.73, 34.03], [-5.13, 0.03, 33.26], [-7.92, 2.73, 33.27], [-11.71, 2.72, 31.27], [-8.97, 0.02, 31.31], [-9.02, 2.76, 30.6], [-11.65, 0.0, 30.59], [-6.53, 1.38, 30.68], [-6.52, 4.1, 30.66], [-7.33, 2.74, 30.03], [-5.71, 0.03, 30.04], [-9.44, 2.74, 28.86], [-11.23, 0.03, 28.86], [-10.32, 4.11, 28.35], [-10.36, 1.4, 28.4], [-7.75, 2.72, 28.33], [-5.29, 0.03, 28.32], [-4.93, 2.64, 27.34], [-8.05, 5.41, 27.51], [-4.28, 0.02, 48.57], [-1.13, 2.74, 48.58], [-1.47, 0.02, 47.79], [-3.95, 2.74, 47.79], [-14.16, 4.1, 47.75], [-14.16, 1.38, 47.76], [-15.04, 0.03, 47.23], [-13.27, 2.74, 47.23], [-1.88, 0.02, 46.06], [-3.53, 2.74, 46.06], [-2.71, 1.38, 45.45], [-2.7, 4.1, 45.46], [-0.2, 0.03, 45.51], [-12.85, 2.74, 45.51], [-12.78, 0.02, 44.74], [-0.27, 2.74, 44.75], [-4.11, 2.73, 42.81], [-1.32, 0.03, 42.81], [-1.43, 2.74, 42.05], [-4.0, 0.02, 42.05], [-14.16, 1.38, 42.06], [-14.16, 4.1, 42.07], [-15.0, 2.74, 41.48], [-13.32, 0.02, 41.48], [-1.87, 2.74, 40.34], [-3.56, 0.02, 40.34], [-2.71, 4.1, 39.76], [-2.71, 1.38, 39.76], [-0.18, 2.74, 39.77], [-12.87, 0.02, 39.77], [-12.77, 2.75, 39.01], [-0.29, 0.01, 39.01], [-4.11, 0.01, 37.07], [-1.32, 2.75, 37.07], [-1.43, 0.02, 36.31], [-4.0, 2.74, 36.31], [-14.16, 4.1, 36.32], [-14.16, 1.38, 36.32], [-15.0, 0.02, 35.74], [-13.32, 2.74, 35.74], [-1.87, 0.02, 34.6], [-3.56, 2.74, 34.59], [-2.71, 1.38, 34.01], [-2.71, 4.1, 34.02], [-0.18, 0.02, 34.03], [-12.87, 2.73, 34.03], [-12.77, 0.03, 33.26], [-0.29, 2.73, 33.27], [-4.08, 2.75, 31.27], [-1.33, 0.01, 31.3], [-1.39, 2.71, 30.59], [-4.02, 0.04, 30.59], [-14.16, 1.36, 30.66], [-14.16, 4.09, 30.67], [-14.96, 2.73, 30.03], [-13.34, 0.01, 30.03], [-1.81, 2.73, 28.86], [-3.6, 0.01, 28.86], [-2.74, 4.06, 28.4], [-2.69, 1.35, 28.34], [-0.12, 2.75, 28.32], [-12.91, 0.01, 28.32], [-12.56, 2.83, 27.35], [-0.41, 0.05, 27.51]], "relaxed_positions_A": [[-7.73, 3.44, 7.63], [-5.18, 1.99, 7.63], [-9.49, 3.59, 7.42], [-6.94, 1.84, 7.42], [-5.08, 4.53, 8.94], [-7.62, 0.9, 8.94], [-7.04, 4.5, 8.99], [-9.58, 0.94, 8.99], [-7.63, 3.61, 10.58], [-5.09, 1.82, 10.58], [-9.53, 3.59, 10.55], [-6.98, 1.84, 10.55], [-5.08, 4.52, 12.13], [-7.63, 0.91, 12.13], [-7.04, 4.49, 12.13], [-9.59, 0.94, 12.13], [-7.63, 3.62, 13.7], [-5.09, 1.82, 13.7], [-9.52, 3.58, 13.7], [-6.98, 1.85, 13.7], [-5.09, 4.52, 15.27], [-7.63, 0.92, 15.27], [-7.05, 4.49, 15.27], [-9.6, 0.94, 15.27], [-7.63, 3.62, 16.84], [-5.09, 1.82, 16.84], [-9.52, 3.58, 16.84], [-6.98, 1.85, 16.84], [-5.09, 4.52, 18.41], [-7.63, 0.92, 18.41], [-7.05, 4.49, 18.41], [-9.6, 0.94, 18.41], [-7.65, 3.63, 19.98], [-5.07, 1.84, 19.97], [-9.53, 3.58, 20.01], [-6.97, 1.87, 19.95], [-5.1, 4.58, 21.51], [-7.65, 0.93, 21.48], [-7.06, 4.51, 21.54], [-9.6, 0.94, 21.57], [-7.66, 3.63, 23.15], [-5.04, 1.92, 23.1], [-9.53, 3.54, 23.27], [-6.94, 1.92, 23.04], [-5.18, 4.88, 24.41], [-7.8, 0.8, 24.27], [-6.99, 4.58, 24.61], [-9.57, 0.84, 24.68], [-2.64, 3.44, 7.63], [-0.09, 1.99, 7.63], [-4.4, 3.59, 7.42], [-1.85, 1.84, 7.42], [-15.25, 4.53, 8.94], [-2.53, 0.9, 8.94], [-1.95, 4.5, 8.99], [-4.49, 0.94, 8.99], [-2.54, 3.61, 10.58], [-15.26, 1.82, 10.58], [-4.44, 3.59, 10.55], [-1.89, 1.84, 10.55], [-15.26, 4.52, 12.13], [-2.54, 0.91, 12.13], [-1.96, 4.49, 12.13], [-4.5, 0.94, 12.13], [-2.54, 3.62, 13.7], [-0.0, 1.82, 13.7], [-4.43, 3.58, 13.7], [-1.89, 1.85, 13.7], [-0.0, 4.52, 15.27], [-2.55, 0.92, 15.27], [-1.96, 4.49, 15.27], [-4.51, 0.94, 15.27], [-2.54, 3.62, 16.84], [-0.0, 1.82, 16.84], [-4.43, 3.58, 16.84], [-1.89, 1.85, 16.84], [-0.0, 4.52, 18.41], [-2.55, 0.92, 18.41], [-1.96, 4.49, 18.41], [-4.51, 0.94, 18.41], [-2.54, 3.63, 20.0], [-0.01, 1.81, 19.98], [-4.44, 3.61, 19.98], [-1.9, 1.85, 20.01], [-0.01, 4.5, 21.48], [-2.53, 0.94, 21.64], [-1.96, 4.5, 21.57], [-4.5, 0.99, 21.54], [-2.55, 3.66, 23.2], [-0.03, 1.8, 23.15], [-4.43, 3.68, 23.13], [-1.9, 1.89, 23.27], [-0.16, 4.64, 24.27], [-2.62, 0.93, 24.99], [-1.94, 4.6, 24.68], [-4.47, 1.1, 24.64], [-12.81, 3.44, 7.63], [-10.27, 1.99, 7.63], [-14.57, 3.59, 7.42], [-12.03, 1.84, 7.42], [-10.17, 4.53, 8.94], [-12.71, 0.9, 8.94], [-12.12, 4.5, 8.99], [-14.67, 0.94, 8.99], [-12.72, 3.61, 10.58], [-10.17, 1.82, 10.58], [-14.61, 3.59, 10.55], [-12.07, 1.84, 10.55], [-10.17, 4.52, 12.13], [-12.72, 0.91, 12.13], [-12.13, 4.49, 12.13], [-14.68, 0.94, 12.13], [-12.72, 3.62, 13.7], [-10.18, 1.82, 13.7], [-14.61, 3.58, 13.7], [-12.06, 1.85, 13.7], [-10.18, 4.52, 15.27], [-12.72, 0.92, 15.27], [-12.14, 4.49, 15.27], [-14.68, 0.94, 15.27], [-12.72, 3.62, 16.84], [-10.18, 1.82, 16.84], [-14.61, 3.58, 16.84], [-12.06, 1.85, 16.84], [-10.18, 4.52, 18.41], [-12.72, 0.92, 18.41], [-12.14, 4.49, 18.41], [-14.68, 0.94, 18.41], [-12.71, 3.6, 19.97], [-10.18, 1.81, 20.0], [-14.6, 3.56, 19.95], [-12.07, 1.83, 19.98], [-10.16, 4.5, 21.64], [-12.73, 0.86, 21.52], [-12.13, 4.45, 21.54], [-14.7, 0.92, 21.54], [-12.68, 3.52, 23.1], [-10.18, 1.77, 23.2], [-14.57, 3.52, 23.04], [-12.06, 1.76, 23.13], [-10.25, 4.51, 24.99], [-12.82, 0.56, 24.41], [-12.1, 4.33, 24.64], [-14.62, 0.85, 24.61], [-11.79, 0.01, 47.87], [-8.65, 2.73, 47.87], [-8.98, 0.01, 47.08], [-11.46, 2.73, 47.08], [-6.41, 4.09, 47.04], [-6.41, 1.37, 47.05], [-7.29, 0.01, 46.53], [-5.53, 2.73, 46.53], [-9.4, 0.01, 45.36], [-11.05, 2.73, 45.36], [-10.23, 1.37, 44.75], [-10.22, 4.08, 44.75], [-7.71, 0.01, 44.8], [-5.1, 2.73, 44.8], [-5.03, 0.01, 44.04], [-7.79, 2.73, 44.04], [-11.62, 2.72, 42.11], [-8.84, 0.02, 42.11], [-8.94, 2.72, 41.35], [-11.52, 0.01, 41.34], [-6.41, 1.37, 41.36], [-6.41, 4.08, 41.36], [-7.26, 2.73, 40.78], [-5.57, 0.01, 40.78], [-9.39, 2.72, 39.63], [-11.07, 0.01, 39.63], [-10.23, 4.08, 39.05], [-10.23, 1.37, 39.05], [-7.7, 2.72, 39.06], [-5.13, 0.0, 39.06], [-5.02, 2.73, 38.3], [-7.81, -0.0, 38.3], [-11.62, -0.0, 36.36], [-8.84, 2.74, 36.36], [-8.94, 0.01, 35.6], [-11.52, 2.73, 35.6], [-6.41, 4.08, 35.62], [-6.41, 1.37, 35.62], [-7.26, 0.01, 35.03], [-5.57, 2.72, 35.03], [-9.39, 0.01, 33.89], [-11.07, 2.72, 33.89], [-10.23, 1.37, 33.31], [-10.23, 4.08, 33.31], [-7.7, 0.01, 33.32], [-5.13, 2.72, 33.32], [-5.02, 0.01, 32.56], [-7.81, 2.72, 32.56], [-11.62, 2.63, 30.59], [-8.88, 0.09, 30.66], [-8.98, 2.99, 29.8], [-11.51, -0.24, 29.81], [-6.48, 1.47, 29.92], [-6.4, 4.2, 29.91], [-7.28, 2.86, 29.31], [-5.58, 0.14, 29.33], [-9.38, 2.81, 28.05], [-11.13, -0.01, 28.07], [-10.22, 4.15, 27.2], [-10.34, 1.45, 27.86], [-7.68, 2.76, 27.6], [-5.19, 0.06, 27.61], [-5.03, 2.71, 26.82], [-7.85, 5.49, 27.17], [-4.16, 0.01, 47.87], [-1.02, 2.73, 47.87], [-1.35, 0.01, 47.08], [-3.83, 2.73, 47.08], [-14.04, 4.09, 47.04], [-14.04, 1.37, 47.05], [-14.92, 0.01, 46.53], [-13.16, 2.73, 46.53], [-1.77, 0.01, 45.36], [-3.42, 2.73, 45.36], [-2.6, 1.37, 44.75], [-2.59, 4.08, 44.75], [-0.08, 0.01, 44.8], [-12.73, 2.73, 44.8], [-12.66, 0.01, 44.04], [-0.16, 2.73, 44.04], [-3.99, 2.72, 42.11], [-1.2, 0.02, 42.11], [-1.31, 2.72, 41.35], [-3.88, 0.01, 41.34], [-14.05, 1.37, 41.36], [-14.04, 4.08, 41.36], [-14.89, 2.73, 40.78], [-13.2, 0.01, 40.78], [-1.76, 2.72, 39.63], [-3.44, 0.01, 39.63], [-2.6, 4.08, 39.05], [-2.6, 1.37, 39.05], [-0.07, 2.72, 39.06], [-12.76, 0.0, 39.06], [-12.65, 2.73, 38.3], [-0.18, -0.0, 38.3], [-3.99, -0.0, 36.36], [-1.2, 2.74, 36.36], [-1.31, 0.01, 35.6], [-3.88, 2.73, 35.6], [-14.05, 4.08, 35.62], [-14.04, 1.37, 35.62], [-14.89, 0.01, 35.03], [-13.2, 2.72, 35.03], [-1.76, 0.01, 33.89], [-3.44, 2.72, 33.89], [-2.6, 1.37, 33.31], [-2.6, 4.08, 33.31], [-0.07, 0.01, 33.32], [-12.76, 2.72, 33.32], [-12.65, 0.01, 32.56], [-0.18, 2.72, 32.56], [-3.98, 2.83, 30.59], [-1.25, -0.09, 30.66], [-1.35, 2.46, 29.8], [-3.88, 0.25, 29.82], [-14.04, 1.25, 29.92], [-14.11, 3.97, 29.91], [-14.91, 2.59, 29.31], [-13.21, -0.13, 29.33], [-1.75, 2.64, 28.05], [-3.5, 0.02, 28.07], [-2.71, 4.0, 27.86], [-2.58, 1.3, 27.2], [-0.05, 2.68, 27.6], [-12.82, -0.05, 27.61], [-12.66, 2.74, 26.82], [-0.21, -0.05, 27.17]], "largest_force_eV_per_A": 0.077}, "notes_on_the_results": {"warnings": ["Alone, the slab of BaSiN₂ has states deep in its gap, as a face that isn't fully reconstructed does. Its bare levels, the dipole and the work may therefore be far from a real surface's, and so may the line-up where the crystals hardly bond."]}, "run_times": ["structure search with the learned potential PET-MAD and D3 (272 atoms): 533 s on 16 vCPUs (AMD EPYC).", "r²SCAN+rVV10 potentials and edges of a bulk crystal in our DFT code, 2 runs (8 to 16 atoms): 5 s each on 16 vCPUs (AMD EPYC).", "HSE06 band edges of a bulk crystal in our DFT code, 2 runs (8 to 16 atoms): 7 to 11 s each on 16 vCPUs (AMD EPYC, Intel Xeon).", "r²SCAN+rVV10 relaxation of a slab in our DFT code, 6 runs (128 to 272 atoms): 140 to 3,959 s each on 16 vCPUs (AMD EPYC, Intel Xeon).", "r²SCAN+rVV10 single point of a slab in our DFT code, 5 runs (128 to 272 atoms): 41 to 403 s each on 16 vCPUs (AMD EPYC, Intel Xeon)."]}